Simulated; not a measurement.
{"series": "Solutes and the host's own atoms diffusing along the Σ9 (221)[1-10] symmetric tilt boundary of Co (fcc)", "what_changes": "the moving element", "about": "These values are gathered from the members' own records, and the series may have further members that aren't given here. A pair of members is compared in the methods that have both. The methods disagree on it if two put it in opposite orders, each by more than any stated margin, and it's otherwise too close to tell if one is within that margin. Signs are counted likewise. A percentage is null where the mean size is within the margin. Agreement between methods doesn't show that they're right.", "quantities": [{"quantity": "activation energy in the easiest direction, in eV", "methods_and_checks": ["Each activation energy counts from the lowest state in its own cell, so a boundary that binds the mover can have a higher one than the crystal and still carry more. H, B, C, N and O were made to travel only as interstitials. This sort missed its lab check, of activation energies in metals. Differences between guests in one metal were off by 0.41 eV, or 148% of their measured size. Differences between metals' self-diffusion were off by 0.50 eV, or 54% of their measured size. Most guests' measurements are of the triple product, which includes segregation, and were compared with the route's top over the guest in the perfect crystal. The median of three of our higher-energy boundaries stood for a polycrystal. Each was taken in its easiest direction, though a real polycrystal needs the harder ones too."], "members": [{"member": "H"}, {"member": "C"}, {"member": "N"}, {"member": "O"}, {"member": "Fe"}, {"member": "Co's own atoms"}, {"member": "Cu"}]}, {"quantity": "segregation energy of the lowest state, in eV (negative where it's bound)", "methods_and_checks": ["Each activation energy counts from the lowest state in its own cell, so a boundary that binds the mover can have a higher one than the crystal and still carry more. H, B, C, N and O were made to travel only as interstitials. This sort missed its lab check, of activation energies in metals. Differences between guests in one metal were off by 0.41 eV, or 148% of their measured size. Differences between metals' self-diffusion were off by 0.50 eV, or 54% of their measured size. Most guests' measurements are of the triple product, which includes segregation, and were compared with the route's top over the guest in the perfect crystal. The median of three of our higher-energy boundaries stood for a polycrystal. Each was taken in its easiest direction, though a real polycrystal needs the harder ones too."], "members": [{"member": "H"}, {"member": "C"}, {"member": "N"}, {"member": "O"}, {"member": "Fe"}, {"member": "Cu"}]}, {"quantity": "activation energy in the easiest direction less the perfect crystal's, in eV", "methods_and_checks": ["Each activation energy counts from the lowest state in its own cell, so a boundary that binds the mover can have a higher one than the crystal and still carry more. H, B, C, N and O were made to travel only as interstitials. This sort missed its lab check, of activation energies in metals. Differences between guests in one metal were off by 0.41 eV, or 148% of their measured size. Differences between metals' self-diffusion were off by 0.50 eV, or 54% of their measured size. Most guests' measurements are of the triple product, which includes segregation, and were compared with the route's top over the guest in the perfect crystal. The median of three of our higher-energy boundaries stood for a polycrystal. Each was taken in its easiest direction, though a real polycrystal needs the harder ones too."], "members": [{"member": "H"}, {"member": "C"}, {"member": "N"}, {"member": "O"}, {"member": "Fe"}, {"member": "Co's own atoms"}, {"member": "Cu"}]}, {"quantity": "activation energy of that mover's dilute flux in the easiest direction less the perfect crystal's, in eV (with the segregation energy counted)", "methods_and_checks": ["Each activation energy counts from the lowest state in its own cell, so a boundary that binds the mover can have a higher one than the crystal and still carry more. H, B, C, N and O were made to travel only as interstitials. This sort missed its lab check, of activation energies in metals. Differences between guests in one metal were off by 0.41 eV, or 148% of their measured size. Differences between metals' self-diffusion were off by 0.50 eV, or 54% of their measured size. Most guests' measurements are of the triple product, which includes segregation, and were compared with the route's top over the guest in the perfect crystal. The median of three of our higher-energy boundaries stood for a polycrystal. Each was taken in its easiest direction, though a real polycrystal needs the harder ones too."], "members": [{"member": "H"}, {"member": "C"}, {"member": "N"}, {"member": "O"}, {"member": "Fe"}, {"member": "Cu"}]}]}